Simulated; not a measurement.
{"reaction": "SiH(OCH3)3 + AlH3 → SiH2(OCH3)2 + AlH2(CH3O)", "what": "Exchange of ligands in the gas: CH3O on Si changes places with H on the Al of AlH3.", "about": "One reaction of two uncharged molecules in the gas. The first is a precursor for atomic layer or chemical vapour deposition, a fragment of one or the product of its earlier exchanges, and the other a co-reactant, etchant, by-product or radical that it may meet. Such reactions run where doses overlap, and are only analogues of those on a surface. The reaction was listed by rule, so the same pair may react faster in another way, and its molecules may never have been made. Each is taken as a monomer, though some, such as BH3 and many of Al's, dimerise. Formulas show which atoms are joined, and no multiple bonds.", "method": {"program": "PySCF 2.15.1, in Gaussian basis sets with density fitting. Elements beyond Kr have scalar-relativistic core potentials, and lighter ones no relativity.", "search": "The learned potential OrbMol-v2 searched each molecule's shapes, conformers and spins. It sought the path from random guesses with the bonds half made, and by drawing the free molecules together, and followed each saddle down on both sides. Isomers of one complex are taken to interconvert freely.", "structures": "The lowest few forms of each molecule and the lowest path's saddles were relaxed in ωB97X-D3(BJ), in def2-TZVP with def2-SVP on C and H. So were that path's intermediates, and the reactants' complex and the deepest one where the potential binds them by over 34 kJ/mol, in one whole spin. That functional also gave the harmonic vibrations (by finite differences), the dipoles, the Mayer bond orders and the Hirshfeld charges, whose free atoms are spherical, spin-restricted Hartree–Fock ones.", "energies": "Single points on those structures in def2-TZVPD, with no counterpoise correction. ωB97M-V is the main method, and each molecule has the spin that is lowest in it. Open shells are unrestricted, and so is a singlet saddle, pair's complex or molecule with a partly filled d shell, where ωB97X-D3(BJ) finds that lower. Those states were tested for stability only in that functional, from which the others start. The d⁰ molecules of Cr, Ru and Os were tested too, unless a doubt says otherwise, but are taken as open shells only where all four functionals prefer that by 8 kJ/mol or more, since exact exchange favours it. Other singlet molecules are restricted and untested. r²SCAN has no exact exchange, and usually puts barriers too low. Spin–orbit coupling is left out, but for the levels of free O, OH and halogen atoms, which are from separate first-order PBE0 runs in our DFT code.", "CCSD(T)": "On restricted Hartree–Fock orbitals with a frozen core, in def2-TZVPP, plus MP2's change on going to def2-QZVPP. It isn't extrapolated to a complete basis. Transition metals' outer s and p shells, and the d shells of Ga to Br and In to I, are correlated in these valence bases with no counterpoise correction, which overbinds their saddles and complexes (by up to 26 kJ/mol, or 39%, in a few tests in MP2).", "thermal_terms": "Ideal gases at 1 bar, of rigid rotors with unscaled harmonic vibrations, each in one conformer. The entropy of modes under about 100 cm⁻¹ is damped by Grimme's formula. All the methods share these terms.", "rates": "Transition-state theory from the free reactants over each saddle, with Eckart's tunnelling. That is in series with their meeting, as hard spheres 5 Å across, and with the products' parting, by detailed balance with such a meeting (or for a single product, with its falling apart at kT/h). They're forward rates, in the limit of high pressure, with any complex in a steady state. An error of 10 kJ/mol changes one eightfold at 300 °C. The shared entropies' error can be tenfold too, and isn't in the spread."}, "known_errors": ["Against measurements on small molecules, ωB97M-V missed three of our five marks. Its reaction enthalpies are off by 7 kJ/mol on average (8%) in 27 cases with no transition metal, which passed, and by 20 (24%) in 14 with one, which missed. Its 16 rates of abstraction are off threefold on average, which passed. Its 12 other rates are off twentyfold, and their changes between like cases by 106%, which missed. The worst are its only two of transition metals: Ti(NMe2)4 with NH3 is ten million times too slow, for no known reason, and Fe(CO)4 with H2, which changes spin, 20,000 times too fast. Its 20 activation energies are off by 7 kJ/mol (42%), which missed. In that order CCSD(T), which lacks that Ti case, is off by 6%, 16%, elevenfold, eightfold and 21%. Four more cases have no calculated rate. Nearly all the rates are of silanes and germanes, and none is of Mo, W, Ru, Rh or Ir, nor of an exchange between centres, a silylation, an addition to an oxo or a transfer of O.", "In 47 random cases with a rate, most of them small, a separate search from other random starts gave one over ten times higher in 1 (2%), by 300,000 times, and over ten times lower in 2.", "DFT refines only the potential's lowest saddle for a stage, unless that fails. "], "molecules": {"SiH(OCH3)3": {"spin": "singlet", "reacting_bonds": ["Si–O 1.63 Å, order 1.19"], "charges_e": ["Si +0.50"], "dipole_D": 1.43, "symmetry_number": 1}, "AlH3": {"spin": "singlet", "reacting_bonds": ["Al–H 1.59 Å, order 0.95"], "charges_e": ["Al +0.49"], "dipole_D": 0.0, "symmetry_number": 6}, "SiH2(OCH3)2": {"spin": "singlet", "reacting_bonds": ["Si–H 1.48 Å, order 0.95"], "charges_e": ["Si +0.44"], "dipole_D": 1.22, "symmetry_number": 2}, "AlH2(CH3O)": {"spin": "singlet", "reacting_bonds": ["Al–O 1.69 Å, order 1.17"], "charges_e": ["Al +0.56"], "dipole_D": 1.04, "symmetry_number": 1}}, "reaction_enthalpy_at_298_K_kJ_mol": {"ωB97M-V": -17.0, "PW6B95-D3(BJ)": -19.9, "PBE0-D3(BJ)": -19.2, "r²SCAN-D4": -20.0, "CCSD(T)": -18.2, "range": "3.0 kJ/mol, 16% of their mean size", "signs": "agree"}, "of_which_zero_point_kJ_mol": 5.8, "reaction_entropy_at_298_K_J_mol_K": 18.4, "ωB97M-V_reaction_free_energy_at_1_bar_kJ_mol": {"100 °C": -24.4, "200 °C": -27.0, "300 °C": -29.7, "400 °C": -32.5}, "paths": [{"whole_spin": "singlet", "tries": 280, "path": "The lowest found. A lower one may exist.", "stages": [{"saddle_between": "the reactants' complex and the products' complex, by descents in DFT", "imaginary_mode_cm-1": "75i", "enthalpy_over_the_free_reactants_at_298_K_kJ_mol": {"ωB97M-V": -40.2, "PW6B95-D3(BJ)": -48.2, "PBE0-D3(BJ)": -46.8, "r²SCAN-D4": -49.0, "CCSD(T)": -38.4, "range": "10.6 kJ/mol, 24% of their mean size", "signs": "agree"}, "of_which_zero_point_kJ_mol": 13.6, "entropy_at_298_K_J_mol_K": -168.0, "parting": ["Si–O 2.39 Å, order 0.20", "Al–H 1.82 Å, order 0.30"], "forming": ["Si–H 1.55 Å, order 0.64", "Al–O 1.74 Å, order 0.88"], "other_bonds_between_the_two": ["Si–Al 2.85 Å, order 0.16"], "charge_on_the_first_reactants_atoms_e": -0.03, "structure_Å": "C 0.00 0.00 0.00; H -0.11 1.09 -0.10; H 0.15 -0.44 -1.00; H -0.94 -0.40 0.42; O 1.11 -0.33 0.81; Si 1.14 -0.03 2.43; H 2.47 -0.50 2.82; O 1.03 -0.16 4.81; C 2.17 -0.47 5.58; H 2.36 0.33 6.32; H 2.05 -1.43 6.12; H 3.06 -0.56 4.93; O 0.72 1.53 2.58; C 0.79 2.44 3.66; H -0.02 2.26 4.38; H 1.75 2.35 4.20; H 0.70 3.46 3.25; Al -0.43 -1.08 4.56; H -0.06 -0.95 2.78; H -0.31 -2.64 4.84; H -1.79 -0.27 4.64"}], "lowest_complexes_found": [{"what": "the products' complex", "enthalpy_over_the_free_reactants_at_298_K_kJ_mol": {"ωB97M-V": -124.5, "PW6B95-D3(BJ)": -129.4, "PBE0-D3(BJ)": -126.1, "r²SCAN-D4": -129.4, "range": "4.9 kJ/mol, 4% of their mean size", "signs": "agree"}, "entropy_at_298_K_J_mol_K": -167.5, "parting": ["Si–O 1.96 Å, order 0.50", "Al–H 3.52 Å, order 0.00"], "forming": ["Si–H 1.49 Å, order 0.97", "Al–O 1.80 Å, order 0.72"], "other_bonds_between_the_two": ["O–Al 1.86 Å, order 0.59"], "charge_on_the_first_reactants_atoms_e": 0.03}, {"what": "the reactants' complex", "enthalpy_over_the_free_reactants_at_298_K_kJ_mol": {"ωB97M-V": -94.2, "PW6B95-D3(BJ)": -96.0, "PBE0-D3(BJ)": -93.4, "r²SCAN-D4": -96.1, "range": "2.7 kJ/mol, 3% of their mean size", "signs": "agree"}, "entropy_at_298_K_J_mol_K": -157.0, "parting": ["Si–O 1.70 Å, order 0.90", "Al–H 1.60 Å, order 0.94"], "forming": ["Si–H 3.17 Å, order 0.00", "Al–O 1.97 Å, order 0.44"], "charge_on_the_first_reactants_atoms_e": 0.29}]}], "rates": {"°C": [100, 200, 300, 400], "log10_rate_constant_cm3_per_molecule_and_s": {"ωB97M-V": [-9.7, -10.5, -11.1, -11.5], "PW6B95-D3(BJ)": [-9.4, -9.8, -10.4, -10.9], "PBE0-D3(BJ)": [-9.4, -9.9, -10.5, -11.0], "r²SCAN-D4": [-9.4, -9.7, -10.3, -10.8], "CCSD(T)": [-9.9, -10.7, -11.3, -11.6], "range": [0.5, 1.0, 1.0, 0.8]}, "ωB97M-V_log10_chance_per_collision": [-0.4, -1.2, -1.8, -2.3], "ωB97M-V_limited_at_300_°C_by": "a saddle", "ωB97M-V_tunnelling_factor_at_the_highest_saddle": [1.0, 1.0, 1.0, 1.0]}, "doubts": ["Some of these results are doubtful; see the notes after them."], "notes_on_the_results": {"doubts": ["Its highest saddle lies below the free reactants in electronic energy, where transition-state theory overstates the rate. No barrier was sought on the way into the complex before it."]}, "run_times": ["search over shapes, conformers and spins, with the learned potential OrbMol-v2, 4 runs (4 to 17 atoms): 13 to 47 s each on 4 vCPUs (AMD EPYC, Intel Xeon).", "ωB97X-D3(BJ) relaxations and vibrations, and single points in four functionals, in PySCF, 2 runs (13 to 17 atoms): 249 to 657 s each on 8 vCPUs (Intel Xeon).", "ωB97X-D3(BJ) relaxations and vibrations, and single points in four functionals, in PySCF, 2 runs (4 to 8 atoms): 15 to 79 s each on 4 vCPUs (AMD EPYC, Intel Xeon).", "search for a reaction's path, with the learned potential OrbMol-v2, 2 runs (21 atoms): 989 to 1,584 s each on 16 vCPUs (AMD EPYC, Intel Xeon).", "ωB97X-D3(BJ) saddle search and vibrations, and single points in four functionals, in PySCF (21 atoms): 4,203 s on 8 vCPUs (Intel Xeon).", "ωB97X-D3(BJ) relaxation of a complex, its vibrations, and single points in four functionals, in PySCF, 2 runs (21 atoms): 1,162 to 1,600 s each on 8 vCPUs (AMD EPYC).", "CCSD(T) in a triple-zeta basis, and MP2 in that and a quadruple-zeta one, in PySCF (21 atoms): 5,809 s on 32 vCPUs (AMD EPYC).", "CCSD(T) in a triple-zeta basis, and MP2 in that and a quadruple-zeta one, in PySCF (17 atoms): 2,056 s on 16 vCPUs (Intel Xeon).", "CCSD(T) in a triple-zeta basis, and MP2 in that and a quadruple-zeta one, in PySCF, 2 runs (4 to 8 atoms): 7 to 126 s each on 4 vCPUs (AMD EPYC, Intel Xeon).", "CCSD(T) in a triple-zeta basis, and MP2 in that and a quadruple-zeta one, in PySCF (13 atoms): 562 s on 8 vCPUs (AMD EPYC)."]}